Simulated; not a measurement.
{"material": "amorphous Si₄₂Y₃₁La₂₇ oxide", "family": "silicate, aluminate and oxynitride glasses", "design": {"Al": 0, "Mg": 0, "Sr": 0, "La": 27, "Y": 31, "Sc": 0, "Ta": 0, "Ti": 0, "nitrogen": 0}, "nominal_atomic_percent": {"Si": 15.5, "Y": 11.44, "La": 9.96, "O": 63.1}, "method": "One small cell of this glass, which a learned potential quenched from the melt. r²SCAN in the DFT code relaxed the atoms without spin, in a cell whose volume the potential had set, and HSE06 was run on the result. A gap lies between a cell's highest filled and lowest empty levels at Γ, so tail and defect states count. The formation energy is from the elements' crystals and O₂ and N₂ molecules, with no correction. The quench is many orders of magnitude faster than any real melt's, and the glass has no hydrogen or pores, so a deposited film may be denser or lighter. This composition may crystallise or unmix when it is really melted.", "check_against_measurements": "None of these values has been checked against measurements.", "atoms_in_the_cell": {"La": 8, "O": 50, "Si": 13, "Y": 8}, "shows_crystalline_order": false, "formation_energy_ev_per_atom": -3.414, "r2scan_gap_ev": 4.425, "hse06_gap_ev": 5.647, "relaxation": {"converged": true, "steps": 6, "energy_change_ev": -0.085, "largest_force_left_ev_per_angstrom": 0.058}, "structure_from_the_learned_potential": {"cubic_cell_side_angstrom": 10.404, "positions_angstrom": {"La": [[0.712, 7.942, 1.243], [7.134, 5.938, 0.554], [0.136, 9.037, 7.982], [4.043, 9.899, 7.231], [9.898, 6.612, 4.791], [2.478, 4.679, 3.126], [1.224, 0.255, 4.309], [7.17, 10.065, 10.284]], "O": [[8.931, 9.896, 6.334], [5.166, 2.75, 4.161], [9.638, 8.209, 3.095], [6.359, 8.913, 6.387], [2.557, 2.246, 3.565], [2.026, 7.059, 3.316], [1.937, 0.315, 7.759], [6.37, 3.89, 1.933], [5.445, 3.266, 9.948], [1.528, 5.441, 1.082], [5.311, 5.017, 5.857], [3.568, 0.75, 5.328], [4.886, 8.126, 8.618], [9.77, 9.569, 10.097], [3.727, 3.737, 1.335], [5.294, 2.87, 7.364], [3.593, 7.668, 5.427], [7.658, 6.553, 3.228], [3.744, 9.039, 3.098], [3.898, 5.171, 7.851], [7.299, 6.049, 8.511], [9.674, 6.865, 7.344], [7.452, 9.244, 3.969], [10.037, 1.788, 3.209], [2.464, 2.918, 8.451], [1.274, 10.135, 2.133], [10.175, 3.402, 0.671], [0.121, 4.493, 3.817], [1.009, 8.438, 5.533], [5.158, 9.064, 0.585], [7.302, 1.75, 8.687], [2.796, 8.399, 0.102], [9.466, 6.015, 0.443], [8.037, 0.918, 1.443], [4.523, 6.279, 3.386], [7.709, 6.072, 5.947], [4.944, 0.773, 9.029], [2.284, 7.933, 7.674], [4.667, 6.37, 0.092], [1.86, 1.129, 10.311], [8.149, 3.339, 4.232], [9.068, 4.245, 7.334], [7.602, 8.223, 1.337], [7.123, 0.96, 5.406], [0.027, 1.877, 8.36], [0.926, 4.976, 9.146], [5.201, 1.473, 1.603], [3.224, 3.407, 5.799], [10.38, 2.548, 5.602], [1.586, 5.868, 5.943]], "Si": [[8.476, 5.766, 7.395], [3.56, 7.568, 3.691], [8.015, 8.117, 2.883], [7.47, 9.777, 5.573], [5.73, 2.147, 8.755], [2.122, 7.393, 6.184], [3.736, 2.213, 4.685], [4.334, 7.934, 10.154], [0.21, 4.867, 0.22], [5.172, 3.044, 1.184], [9.777, 3.085, 4.149], [4.383, 4.092, 6.773], [1.602, 1.564, 8.766]], "Y": [[3.419, 10.346, 1.299], [3.115, 4.761, 9.848], [8.645, 2.01, 6.971], [0.979, 4.042, 7.167], [6.429, 4.922, 4.052], [6.979, 1.619, 3.233], [10.223, 1.236, 1.012], [5.739, 6.842, 7.046]]}}, "structure_relaxed_by_dft": {"cubic_cell_side_angstrom": 10.404, "positions_angstrom": {"La": [[0.699, 7.957, 1.215], [7.135, 5.942, 0.555], [0.14, 9.015, 7.98], [4.031, 9.896, 7.267], [9.907, 6.606, 4.797], [2.486, 4.701, 3.132], [1.28, 0.215, 4.275], [7.163, 10.081, 10.298]], "O": [[8.882, 9.874, 6.403], [5.168, 2.78, 4.131], [9.641, 8.229, 3.097], [6.328, 8.916, 6.388], [2.578, 2.21, 3.54], [2.033, 7.071, 3.295], [1.92, 0.3, 7.759], [6.394, 3.923, 1.914], [5.445, 3.284, 9.941], [1.531, 5.442, 1.081], [5.301, 5.008, 5.853], [3.622, 0.757, 5.341], [4.922, 8.128, 8.657], [9.769, 9.571, 10.107], [3.747, 3.738, 1.342], [5.27, 2.855, 7.361], [3.597, 7.687, 5.423], [7.685, 6.547, 3.229], [3.703, 9.097, 3.127], [3.879, 5.167, 7.837], [7.279, 6.051, 8.499], [9.654, 6.831, 7.338], [7.454, 9.222, 3.987], [10.029, 1.764, 3.221], [2.453, 2.906, 8.425], [1.272, 10.141, 2.093], [10.199, 3.394, 0.654], [0.145, 4.469, 3.832], [1.011, 8.427, 5.539], [5.145, 9.065, 0.628], [7.269, 1.728, 8.682], [2.79, 8.422, 0.076], [9.472, 6.013, 0.417], [8.043, 0.897, 1.464], [4.538, 6.323, 3.396], [7.674, 6.067, 5.924], [4.902, 0.79, 9.061], [2.308, 7.92, 7.675], [4.64, 6.374, 0.125], [1.868, 1.133, 10.297], [8.167, 3.339, 4.244], [9.034, 4.246, 7.315], [7.597, 8.208, 1.342], [7.136, 0.954, 5.403], [0.019, 1.874, 8.378], [0.929, 4.985, 9.146], [5.258, 1.494, 1.589], [3.221, 3.411, 5.767], [10.385, 2.54, 5.618], [1.606, 5.871, 5.926]], "Si": [[8.435, 5.76, 7.367], [3.556, 7.602, 3.685], [8.024, 8.113, 2.886], [7.45, 9.772, 5.592], [5.707, 2.15, 8.761], [2.138, 7.393, 6.18], [3.749, 2.206, 4.667], [4.333, 7.939, 10.18], [0.215, 4.864, 0.22], [5.198, 3.062, 1.183], [9.796, 3.067, 4.161], [4.366, 4.076, 6.762], [1.598, 1.555, 8.757]], "Y": [[3.433, 10.383, 1.267], [3.12, 4.745, 9.857], [8.645, 1.995, 6.982], [0.963, 4.057, 7.182], [6.428, 4.933, 4.059], [7.015, 1.622, 3.244], [10.237, 1.217, 0.997], [5.695, 6.84, 7.049]]}}, "run_times": ["a learned potential's quench at 7 K/ps in LAMMPS, 4 melts to a run, 4 runs (401 atoms): 2,683 to 4,030 s each on 4 vCPUs (AMD EPYC, Intel Xeon).", "a learned potential's quench of 6 small cells in LAMMPS (81 atoms): 224 s on 4 vCPUs (AMD EPYC).", "r²SCAN relaxation, 6 runs (79 to 81 atoms): 21 to 36 s each on 16 vCPUs (AMD EPYC).", "r²SCAN single point, 6 runs (79 to 81 atoms): 5 to 12 s each on 16 vCPUs (AMD EPYC, Intel Xeon).", "HSE06 single point, 6 runs (79 to 81 atoms): 11 to 24 s each on 16 vCPUs (AMD EPYC, Intel Xeon)."]}